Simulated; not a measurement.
{"what": "One Ne atom of 25 eV hits a monolayer of MoS₂, along the normal, as an ion from a plasma would", "aimed_at": "a point 0.1 Å from the highest Mo atom", "series": "Other records change one of the energy, the projectile, the angle, the aim and the surface.", "method": "Born–Oppenheimer dynamics on r²SCAN forces from plane-wave PAW DFT in VASP, at a cutoff of 400 eV, with the PAW files S_GW, Mo_sv_GW and Ne_GW, the Γ point, Gaussian smearing of 0.08 eV and no dipole correction. Our script moved the atoms by velocity Verlet, with a varying time step. The slab was relaxed in r²SCAN, to forces of 0.01 eV/Å, and starts at rest, with no thermal or zero-point motion. The Ne arrives as a neutral atom with 25 eV far from the surface, and stands for an ion that has been neutralised on its way in. Atoms over 7.1 Å to the side of the first contact have a weak friction, which takes up what would have spread sideways, unless the projectile has touched them or they're off their sites. Spin-polarised states are tried as atoms come loose. They're also tried every 70 steps while a bond is broken. If a trial's state is lower, and the atom or group that gains the moment is loose, that gets the difference back as motion, having been pulled back by too high a state. Otherwise the difference is lost. Whatever comes clear of the slab is taken out of the cell, and its energy is corrected for the rest of its way by calculating it and the slab apart. The run ends 60 fs after the last atom had 1 eV or was on its way out, or at a limit of time or steps. It goes on for up to 510 fs after the hardest collision while a halogen, or a projectile heavier than He, is driven in and most of the energy is potential, since it may then rebound. If a bond has changed, or the slab has gained or lost an atom, it's then relaxed with its back held, which is a sudden quench.", "surface": "The sheet has the bulk crystal's lattice, and hangs free. For this impact it was repeated sideways, to 2.25 times the area. The cell is Mo₃₆S₇₂, over 314 Å², and 3.1 Å thick.", "known_errors": "This is one trajectory, and no yield or mean. The first collision changes smoothly with the aim and the energy, but what leaves and what damage stays can change wholly with a shift of a few tenths of an Å, as a real surface's vibrations would bring. The surface is undamaged, where one under a plasma is soon disordered. The electrons stay in their ground state, so an ion's neutralisation energy and any heating of the electrons are left out. Along the part of its path that lies no more than 1 Å outside the slab, Lindhard and Scharff's formula puts the projectile's loss to them at 0.9 eV (4% of its energy), which is only a rough guide for so slow an atom. The usual cells' sizes and frictions were tested with the learned potential NEP89 and a ZBL repulsion, on 780 impacts of Ar at 25 to 75 eV on 13 surfaces, against cells of about 800 to 1,500 atoms, which for the amorphous ones were wider but no deeper. The projectile's fate was the same in 97%, and the energy that it kept differed by a mean 0.4% of the impact's. Where either cell lost an atom off its top, both lost as many in about 70%. The counts of broken bonds differed by 28% of their mean. The sheet has no substrate, which would stiffen it, and could catch or send back what passes through. This sort of impact hasn't been checked against measurements.", "doubts": ["Some of these results are doubtful; see the notes after them."], "depths": "Depths count down from the host's top, which is the highest atom of its own elements in the slab at rest, outside any loose molecule, and are negative above that. Bonds are judged by distance.", "first_atoms_near_the_line_of_flight_in_r²SCAN": [{"atom": "S", "depth_Å": 0.0, "off_the_line_by_Å": 1.77, "bonded_to": "3 Mo", "its_shortest_bond_Å": 2.4, "Bader_charge_e": -0.65}, {"atom": "S", "depth_Å": 0.0, "off_the_line_by_Å": 1.8, "bonded_to": "3 Mo", "its_shortest_bond_Å": 2.4, "Bader_charge_e": -0.65}, {"atom": "S", "depth_Å": 0.0, "off_the_line_by_Å": 1.93, "bonded_to": "3 Mo", "its_shortest_bond_Å": 2.4, "Bader_charge_e": -0.65}, {"atom": "Mo", "depth_Å": 1.56, "off_the_line_by_Å": 0.1, "bonded_to": "6 S", "its_shortest_bond_Å": 2.4, "Bader_charge_e": 1.29}], "outcome_in_r²SCAN": "The Ne is reflected, and keeps 8.14 eV (32.6% of its energy). Nothing else leaves within 701 fs. No bond is left broken or new.", "the_trajectory_in_r²SCAN": {"fs": 701, "steps": 222, "the_projectile's_greatest_depth_Å": 0.17, "its_closest_approaches_Å": {"Mo": 1.46, "S": 1.86}, "falls_to_a_lower_electronic_state": ["0.01 eV at 170 fs"], "what_came_clear": [{"what": "Ne", "through": "the top", "clear_after_fs": 61, "kinetic_energy_far_away_eV": 8.14, "degrees_from_the_normal": 2, "turned_by_degrees": 178, "cost_of_the_rest_of_its_way_when_taken_out_eV": 0.02}], "greatest_kinetic_energy_of_one_of_the_slab's_atoms_eV": {"S": {"in_the_trajectory": 4.13, "from_a_head-on_collision_of_two_free_atoms": 23.71}, "Mo": {"in_the_trajectory": 5.86, "from_a_head-on_collision_of_two_free_atoms": 14.36}}, "where_the_energy_is_at_the_end_eV": {"the_motion_of_all_that_left": 8.14, "the_motion_of_all_that_stayed": 8.12, "potential_energy": 4.71, "taken_up_by_friction": 4.0, "lost_in_changes_of_electronic_state": 0.01, "lost_by_the_total's_error": 0.02}, "some_steps": {"columns": ["fs", "the projectile's depth, Å", "its kinetic energy, eV", "its nearest atom, Å", "the slab's kinetic energy, eV", "the potential energy, eV"], "rows": [[0.8, -2.72, 25.01, "S 3.24", 0.0, 0.0], [5.0, -2.07, 24.76, "S 2.72", 0.0, 0.23], [9.3, -1.42, 23.29, "S 2.27", 0.01, 1.66], [13.8, -0.78, 18.57, "S 1.96", 0.19, 6.21], [19.2, -0.15, 9.96, "Mo 1.72", 1.65, 13.32], [24.5, 0.17, 0.08, "Mo 1.46", 6.04, 18.93], [32.2, -0.19, 5.72, "Mo 2.06", 10.61, 8.69], [40.3, -0.85, 7.62, "S 2.61", 7.77, 9.69], [47.9, -1.5, 8.06, "S 3.01", 6.27, 10.74], [55.2, -2.15, 8.15, "S 3.36", 5.78, 11.14], [98.4, null, null, null, 5.84, 11.07], [685.4, null, null, null, 5.51, 7.53]]}}, "the_hardest_collision": {"about": "The step with the greatest force on the projectile, before anything had left. Its potential energy counts from the slab at rest and the projectile far away, and is a single point in each method on r²SCAN's structures.", "fs": 24.5, "depth_Å": 0.17, "nearest_atom": "Mo", "distance_Å": 1.46, "r²SCAN_force_eV_per_Å": 44.3, "the_projectile's_kinetic_energy_eV": 0.08, "potential_energy_eV": {"r²SCAN": 18.93, "r²SCAN+rVV10": 18.82, "PBEsol": 18.07, "RPBE": 19.49, "HSE06": 18.86}, "the_methods'_spread": "1.42 eV, which is 6% of the impact's energy"}, "starting_structure": {"about": "36 atoms at and beneath the first contact, relaxed in r²SCAN. All places are in Cartesian Å, with x and y from the aim, and z from the host's top. The line of flight crosses x = y = 0 at z = -1.56.", "cell": [[-19.039, 0.0, 0.0], [-9.52, -16.488, 0.0], [0.0, 0.0, 17.1]], "r²SCAN_gap_on_these_k-points_eV": 1.78, "atoms": ["S 1.49 -0.95 0.00", "S -0.09 1.80 0.00", "S -1.68 -0.95 0.00", "S 3.08 1.80 0.00", "S -0.09 -3.70 0.00", "S -3.27 1.80 0.00", "S 4.67 -0.95 0.00", "S 1.49 4.55 0.00", "S 3.08 -3.70 0.00", "S -1.68 4.55 0.00", "S -3.27 -3.70 0.00", "S -4.85 -0.95 0.00", "Mo -0.09 -0.03 -1.56", "Mo 3.08 -0.03 -1.56", "Mo 1.49 2.71 -1.56", "Mo 1.49 -2.78 -1.56", "Mo -1.68 2.71 -1.56", "Mo -1.68 -2.78 -1.56", "Mo -3.27 -0.03 -1.56", "Mo 4.67 2.71 -1.56", "Mo 4.67 -2.78 -1.56", "Mo -0.09 5.46 -1.56", "Mo -0.09 -5.53 -1.56", "Mo -4.85 2.71 -1.56", "S 1.49 -0.95 -3.11", "S -0.09 1.80 -3.11", "S -1.68 -0.95 -3.11", "S 3.08 1.80 -3.11", "S -0.09 -3.70 -3.11", "S -3.27 1.80 -3.11", "S 4.67 -0.95 -3.11", "S 1.49 4.55 -3.11", "S 3.08 -3.70 -3.11", "S -1.68 4.55 -3.11", "S -3.27 -3.70 -3.11", "S -4.85 -0.95 -3.11"]}, "notes_on_the_results": {"doubts": ["The run reached its limit of time at 701 fs, while an atom was still fast or loose or might rebound, so more might yet have happened."]}, "run_times": ["r²SCAN relaxation in VASP (108 atoms): 1,553 s on 32 vCPUs (AMD EPYC).", "single points of a free atom or molecule in VASP, in several spin states (r²SCAN) (1 atoms): 35 s on 16 vCPUs (AMD EPYC).", "a leg of a r²SCAN trajectory in VASP, 6 runs (109 atoms): 708 to 7,404 s each on 32 vCPUs (AMD EPYC, Intel Xeon).", "single points in VASP (r²SCAN, r²SCAN+rVV10, PBEsol, RPBE), 2 runs (108 to 109 atoms): 622 to 1,070 s each on 32 vCPUs (Intel Xeon).", "single points of a free atom or molecule in VASP, in several spin states (r²SCAN, r²SCAN+rVV10, PBEsol, RPBE) (1 atoms): 72 s on 16 vCPUs (AMD EPYC).", "r²SCAN single point in VASP, with Bader's charges by critic2 (108 atoms): 309 s on 32 vCPUs (AMD EPYC).", "single points in VASP (r²SCAN, HSE06), 2 runs (108 to 109 atoms): 3,628 to 5,111 s each on 32 vCPUs (AMD EPYC, Intel Xeon).", "single points of a free atom or molecule in VASP, in several spin states (r²SCAN, HSE06) (1 atoms): 44 s on 16 vCPUs (AMD EPYC)."]}